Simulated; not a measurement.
{"subject": "Diffusion of C along the coincidence interface of Ru(0001) with O-terminated α-quartz SiO2(0001)", "series": ["Solutes and the host's own atoms diffusing along the coincidence interface of Ru(0001) with O-terminated α-quartz SiO2(0001), in which the moving element changes", "Diffusion of C along interfaces of Ru (hcp), in which the liner or cap changes"], "method": "Plane-wave PAW r²SCAN, at a cutoff of 540 eV, with no spin–orbit coupling, zero-point energy, tunnelling or entropy. The periodic cell has 159 sites and one defect, 9.8 Å from its images. Its size is fixed, as are the atoms at its second interface, 14.3 Å away through the Ru and 11.1 Å on the other side. The perfect crystal's cell has 96 sites, and meshes that are about as dense. A learned potential proposed the defect's forms and the hops between them, some of several atoms at once, from 4.5 Å into the Ru, where heights are negative, to 1.0 Å beyond the interface. The guest wasn't tried on the sites of the SiO2 or inside that, where it may lie lower. An optimiser of ours then relaxed on r²SCAN's forces the forms that might be lowest, and the forms and saddles of the lowest routes, aiming at 0.03 eV/Å, on 6 k-points and with a Gaussian smearing of 0.25 eV. Those runs had no spin. For some lesser hop it found only a path that stays under the route's top, and no saddle. Hops in which atoms pass from site to site in a ring round the cell were left out. Each relaxed hop was traced from end to end, in steps that move no atom by more than about 1 Å, so a short one may have no points but its ends and its top. No frequencies were calculated. Each energy is a single point on 31 k-points, with a search for lower electronic states, extrapolated from a smearing of 0.15 eV. There the program solves a few k-points and interpolates to the rest, and the search's trials take a coarser mesh. The other methods are such single points on r²SCAN's deciding structures, on 31 k-points, scaled to their own volume of Ru: PBEsol (510 eV, lengths × 0.9954) and RPBE (510 eV, lengths × 1.0116). Lengths, charges and moments are r²SCAN's. A route is a chain of hops that carries C on without end, at least partly along the named direction, and its migration barrier is its highest point over that defect's lowest form. Each activation energy counts from the lowest state in its own cell, so where the interface binds the mover it can have a higher one than the crystal and still carry more. An activation energy adds the cost of forming that defect from the lowest state of C in the same cell, with the host's atoms taken from or given to the perfect crystal. C was made to travel only as an interstitial.", "known_errors": "In random cases without a gap, a second search, twice as hard and on another potential, changed the easiest direction's value by 0.03 eV on average (2% of the mean value), and by over 0.1 eV in 4 of 32, and the other direction's by 0.02 eV on average (1% of the mean value), and by over 0.1 eV in 3 of 32. In tests, mostly of metals' grain boundaries, a new search in a cell of about twice the area changed the easiest direction's value by 0.15 eV on average (8% of the mean value), and by over 0.1 eV in 7 of 12, and the other direction's by 0.13 eV on average (6% of the mean value), and by over 0.1 eV in 3 of 11. One ordered boundary or interface at 0 K isn't a real one, which is more disordered and has many routes.", "lab_check": "This sort missed its lab check, of activation energies along wires' interfaces. Differences between liners or caps were off by 0.39 eV, or 128% of their measured size. Real liners and caps are often amorphous, and ours are crystals.", "clean_interface": {"method": "r²SCAN", "surface_cells_of_wire_and_partner": [13, 4], "angle_between_their_shortest_lattice_vectors_deg": 13.9, "wire_strain_percent": 0, "partner_principal_strains_percent": [-0.9, -0.9], "wire_thickness_A": 14.3, "partner_thickness_A": 11.2, "wire_atoms_in_a_full_layer": 13, "wire_atoms_added_at_the_interface": 0, "wires_outer_layers": [{"atoms": 13, "spacing_from_the_partners_first_layer_A": 1.63}], "pairs_across_the_interface": {"Ru-O": {"shortest_A": 1.97, "within_2.54_A": {"pairs_per_nm2": 19.4, "mean_A": 2.16}}, "Ru-Si": {"shortest_A": 2.73, "within_3.08_A": {"pairs_per_nm2": 4.9, "mean_A": 2.97}}}, "work_of_parting_one_layer_within_the_wire_J_m2": 5.56, "found_by": "learned potentials' searches over translations and the number of the wire's atoms, with the lowest forms relaxed in r²SCAN. The orientation and termination were chosen, and the interface was kept sharp."}, "doubts": ["Some of these results are doubtful; see the notes after them."], "in_the_perfect_crystal": [{"defect": "C on a site", "searched": {"PET-MAD": {"starts": 5, "forms": 1}, "r²SCAN": {"forms": 1}}, "forms": [{"form": "A", "C": {"neighbours_A": {"Ru": [1.97, 1.97, 1.98, 1.98, 2.21]}, "next_atom_beyond_those_A": 3.15, "Voronoi_volume_A3": 11.5, "from_the_nearest_Ru_site_A": 1.59, "Bader_charge_e": -0.76}, "over_the_lowest_form_eV": {"r²SCAN": 0.0}}], "lowest_form_over_the_lowest_state_of_C_here_eV": {"r²SCAN": 1.9, "PBEsol": 2.12, "RPBE": 1.84}}, {"defect": "C as an interstitial", "searched": {"PET-MAD": {"starts": 23, "forms": 2, "paths": 15}, "r²SCAN": {"forms": 1, "paths": 1, "further_tops_looked_at": 1}}, "forms": [{"form": "A", "C": {"neighbours_A": {"Ru": [2.0, 2.0, 2.0, 2.0, 2.0, 2.0]}, "next_atom_beyond_those_A": 3.34, "Voronoi_volume_A3": 8.0, "Bader_charge_e": -0.9}, "over_the_lowest_form_eV": {"r²SCAN": 0.0}}], "lowest_form_over_the_lowest_state_of_C_here_eV": {"r²SCAN": 0.0, "PBEsol": 0.0, "RPBE": 0.0}, "main_hops": [{"hop": 1, "between_forms": ["A", "A"], "atoms_that_move_A": [["C", 2.13]], "C_at_the_top": {"neighbours_A": {"Ru": [1.83, 1.83, 1.83]}, "next_atom_beyond_those_A": 2.65, "Voronoi_volume_A3": 9.3, "Bader_charge_e": -0.63}, "top_over_its_two_ends_eV": {"r²SCAN": [1.46, 1.46]}, "top_over_the_lowest_form_eV": {"r²SCAN": 1.46}}], "lowest_route_in_any_direction": {"hops_in_a_repeat": 2, "repeat_A": 4.26, "highest_hop": 1, "migration_barrier_eV": {"r²SCAN": 1.46, "PBEsol": 1.58, "RPBE": 1.39}}}], "at_the_interface": [{"defect": "C on a site", "searched": {"PET-MAD": {"starts": 42, "forms": 29}, "r²SCAN": {"forms": 1}}, "forms": [{"form": "A", "C": {"height_A": -1.54, "neighbours_A": {"Ru": [1.94, 1.95, 2.0, 2.02, 2.14]}, "next_atom_beyond_those_A": 2.89, "Voronoi_volume_A3": 10.7, "from_the_nearest_Ru_site_A": 1.79, "Bader_charge_e": -0.76}, "host_atoms_well_off_their_sites": 1, "over_the_lowest_form_eV": {"r²SCAN": 0.0}}], "lowest_form_over_the_lowest_state_of_C_here_eV": {"r²SCAN": 0.61, "PBEsol": 0.66, "RPBE": 0.62}}, {"defect": "C as an interstitial", "searched": {"PET-MAD": {"starts": 224, "forms": 154, "paths": 769}, "r²SCAN": {"forms": 39, "paths": 30, "further_tops_looked_at": 30}}, "forms": [{"form": "A", "C": {"height_A": 0.55, "neighbours_A": {"O": [1.31]}, "next_atom_beyond_those_A": 1.97, "Voronoi_volume_A3": 10.1, "Bader_charge_e": 0.27}, "atoms_between_sites": ["C", "O"], "host_atoms_well_off_their_sites": 1, "over_the_lowest_form_eV": {"r²SCAN": 0.0}}, {"form": "B", "C": {"height_A": 0.52, "neighbours_A": {"O": [1.31]}, "next_atom_beyond_those_A": 1.98, "Voronoi_volume_A3": 9.7, "Bader_charge_e": 0.28}, "atoms_between_sites": ["C", "O", "O", "O"], "host_atoms_well_off_their_sites": 2, "over_the_lowest_form_eV": {"r²SCAN": 0.07}}, {"form": "C", "C": {"height_A": -1.54, "neighbours_A": {"Ru": [1.95, 1.96, 1.96, 2.06, 2.09, 2.15]}, "next_atom_beyond_those_A": 3.13, "Voronoi_volume_A3": 8.4, "Bader_charge_e": -0.87}, "atoms_between_sites": ["C", "O", "O"], "host_atoms_well_off_their_sites": 2, "over_the_lowest_form_eV": {"r²SCAN": 0.57}}, {"form": "D", "C": {"height_A": -1.49, "neighbours_A": {"Ru": [1.93, 1.93, 1.96, 2.05, 2.1, 2.23]}, "next_atom_beyond_those_A": 3.14, "Voronoi_volume_A3": 8.5, "Bader_charge_e": -0.86}, "over_the_lowest_form_eV": {"r²SCAN": 0.75}}, {"form": "E", "C": {"height_A": -1.52, "neighbours_A": {"Ru": [1.93, 1.94, 1.95, 2.07, 2.08, 2.15]}, "next_atom_beyond_those_A": 3.04, "Voronoi_volume_A3": 8.3, "Bader_charge_e": -0.87}, "atoms_between_sites": ["C", "O"], "over_the_lowest_form_eV": {"r²SCAN": 0.93}}, {"form": "F", "C": {"height_A": -1.6, "neighbours_A": {"Ru": [1.93, 1.95, 1.95, 2.02, 2.07, 2.14]}, "next_atom_beyond_those_A": 3.17, "Voronoi_volume_A3": 8.1, "Bader_charge_e": -0.84}, "atoms_between_sites": ["C", "O", "O"], "host_atoms_well_off_their_sites": 2, "over_the_lowest_form_eV": {"r²SCAN": 1.2}}, {"form": "G", "C": {"height_A": -1.75, "neighbours_A": {"Ru": [1.85, 1.97, 1.98, 2.0]}, "next_atom_beyond_those_A": 2.79, "Voronoi_volume_A3": 9.9, "Bader_charge_e": -0.62}, "atoms_between_sites": ["C", "O", "Ru"], "host_atoms_well_off_their_sites": 2, "over_the_lowest_form_eV": {"r²SCAN": 1.45}}, {"form": "H", "C": {"height_A": -1.41, "neighbours_A": {"Ru": [1.86, 2.02, 2.04, 2.08, 2.1]}, "next_atom_beyond_those_A": 2.7, "Voronoi_volume_A3": 9.3, "Bader_charge_e": -0.72}, "atoms_between_sites": ["C", "O", "O", "O", "Ru"], "host_atoms_well_off_their_sites": 3, "over_the_lowest_form_eV": {"r²SCAN": 1.47}}], "lowest_form_over_the_lowest_state_of_C_here_eV": {"r²SCAN": 0.0, "PBEsol": 0.0, "RPBE": 0.0}, "main_hops": [{"hop": 1, "between_forms": ["F", "G"], "atoms_that_move_A": [["C", 1.61]], "C_at_the_top": {"height_A": -1.56, "neighbours_A": {"Ru": [1.84, 1.96, 1.98]}, "next_atom_beyond_those_A": 2.38, "Voronoi_volume_A3": 10.0, "Bader_charge_e": -0.68}, "top_over_its_two_ends_eV": {"r²SCAN": [0.38, 0.13]}, "top_over_the_lowest_form_eV": {"r²SCAN": 1.58}}, {"hop": 2, "between_forms": ["G", "C"], "atoms_that_move_A": [["C", 1.6], ["Ru", 0.86]], "C_at_the_top": {"height_A": -1.58, "neighbours_A": {"Ru": [1.84, 1.95, 1.98]}, "next_atom_beyond_those_A": 2.34, "Voronoi_volume_A3": 9.9, "Bader_charge_e": -0.67}, "top_over_its_two_ends_eV": {"r²SCAN": [0.26, 1.14]}, "top_over_the_lowest_form_eV": {"r²SCAN": 1.71}}, {"hop": 3, "between_forms": ["D", "H"], "atoms_that_move_A": [["C", 2.1]], "C_at_the_top": {"height_A": -1.17, "neighbours_A": {"Ru": [1.84, 1.95, 1.97]}, "next_atom_beyond_those_A": 2.28, "Voronoi_volume_A3": 10.1, "Bader_charge_e": -0.7}, "top_over_its_two_ends_eV": {"r²SCAN": [1.09, 0.36]}, "top_over_the_lowest_form_eV": {"r²SCAN": 1.84}}, {"hop": 4, "between_forms": ["H", "E"], "atoms_that_move_A": [["C", 1.98]], "C_at_the_top": {"height_A": -1.26, "neighbours_A": {"Ru": [1.82, 1.9, 1.94]}, "next_atom_beyond_those_A": 2.23, "Voronoi_volume_A3": 9.8, "Bader_charge_e": -0.67}, "top_over_its_two_ends_eV": {"r²SCAN": [0.48, 1.01]}, "top_over_the_lowest_form_eV": {"r²SCAN": 1.95}}], "lowest_route_along_[2-1-10]": {"hops_in_a_repeat": 14, "repeat_A": {"[2-1-10]": 2.7, "[01-10]": 9.37}, "highest_hop": 4, "migration_barrier_eV": {"r²SCAN": 1.95, "PBEsol": 2.05, "RPBE": 1.93}}, "lowest_route_along_[01-10]": {"hops_in_a_repeat": 14, "repeat_A": {"[2-1-10]": 2.7, "[01-10]": 9.37}, "highest_hop": 4, "migration_barrier_eV": {"r²SCAN": 1.95, "PBEsol": 2.05, "RPBE": 1.93}}}], "result": {"in the perfect crystal": {"carried_in_r²SCAN_by": "C as an interstitial", "activation_energy_eV": {"r²SCAN": 1.46, "PBEsol": 1.58, "RPBE": 1.39}}, "along [2-1-10]": {"carried_in_r²SCAN_by": "C as an interstitial", "activation_energy_eV": {"r²SCAN": 1.95, "PBEsol": 2.05, "RPBE": 1.93}}, "along [01-10]": {"carried_in_r²SCAN_by": "C as an interstitial", "activation_energy_eV": {"r²SCAN": 1.95, "PBEsol": 2.05, "RPBE": 1.93}}, "segregation_energy_eV_negative_if_bound": {"r²SCAN": -1.44, "PBEsol": -1.38, "RPBE": -1.29}, "easiest_top_over_the_lowest_state_in_the_perfect_crystal_eV": {"r²SCAN": 0.51, "PBEsol": 0.67, "RPBE": 0.64}, "easiest_direction_less_the_perfect_crystal_eV": {"r²SCAN": 0.49, "PBEsol": 0.47, "RPBE": 0.53}, "agreement": "The methods agree on the sign. In r²SCAN, PBEsol and RPBE the activation energy is higher along the interface. They span 0.06 eV, or 11% of the largest.", "with_the_segregation_energy_counted": {"about": "That difference plus the segregation energy is the change in the activation energy of the flux of C, while it's dilute and in equilibrium with the perfect crystal. A strongly bound one soon fills its sites, and then gains less.", "easiest_direction_less_the_perfect_crystal_eV": {"r²SCAN": -0.95, "PBEsol": -0.91, "RPBE": -0.75}, "agreement": "The methods agree on the sign. In r²SCAN, PBEsol and RPBE that flux has a lower activation energy along the interface. They span 0.20 eV, or 21% of the largest."}, "log10_rates": {"about": "The common logarithm of (kT/h) exp(−E/kT), per second, with that activation energy as E. The prefactor is assumed, and entropies and correlation are left out, so it may be off by a few powers of ten.", "at_100_C": {"easiest direction": {"r²SCAN": -13.4, "PBEsol": -14.8, "RPBE": -13.2, "spread": 1.6}, "perfect crystal": {"r²SCAN": -6.8, "PBEsol": -8.4, "RPBE": -5.9, "spread": 2.5}}, "at_400_C": {"easiest direction": {"r²SCAN": -1.5, "PBEsol": -2.2, "RPBE": -1.3, "spread": 0.9}, "perfect crystal": {"r²SCAN": 2.2, "PBEsol": 1.3, "RPBE": 2.7, "spread": 1.4}}}}, "structures": {"of": "C as an interstitial, at the interface, relaxed in r²SCAN", "cell_A": [[9.4652, 2.342, 0.0], [-6.7608, 7.0261, 0.0], [0.3336, -0.0335, 25.4261]], "interface_at_z_A": 12.71, "symbols": "Ru Ru Ru Ru Ru Ru Ru Ru Ru Ru Ru Ru Ru Si Si Si Si O O O O O O O O Ru Ru Ru Ru Ru Ru Ru Ru Ru Ru Ru Ru Ru Ru Ru Ru Ru Ru Ru Ru Ru Ru Ru Ru Ru Ru Ru Ru Ru Ru Ru Ru Ru Ru Ru Ru Ru Ru Ru Ru Ru Ru Ru Ru Ru Ru Ru Ru Ru Ru Ru Ru Ru Ru Ru Ru Ru Ru Ru Ru Ru Ru Ru Ru Ru Ru Ru Ru Ru Ru Ru Ru Ru Ru Ru Ru Ru Ru O O O O O O O O Si Si Si Si O O O O O O O O Si Si Si Si O O O O O O O O Si Si Si Si O O O O O O O O Si Si Si Si O O O O O O O O C", "lowest_form_A": [[-5.98, 7.07, 24.67], [-0.62, 2.4, 24.72], [-1.95, 4.68, 24.68], [-3.4, 7.06, 24.59], [2.08, 2.41, 24.73], [0.69, 4.68, 24.7], [-0.6, 7.06, 24.65], [4.86, 2.37, 24.68], [3.46, 4.68, 24.66], [2.1, 7.04, 24.68], [7.45, 2.32, 24.74], [6.18, 4.69, 24.66], [4.69, 7.06, 24.67], [6.59, 3.06, 21.91], [3.56, 6.03, 21.89], [2.09, 1.33, 21.9], [-1.09, 5.08, 21.99], [6.25, 1.89, 23.03], [3.45, 4.64, 22.68], [-4.71, 7.05, 22.89], [-0.81, 3.86, 23.06], [-1.66, 6.23, 23.01], [1.81, 2.61, 22.83], [3.22, 7.2, 22.99], [6.55, 4.45, 22.73], [8.52, 3.18, 1.29], [-2.32, 3.18, 1.3], [-3.66, 5.54, 1.26], [1.76, 0.83, 1.29], [0.4, 3.18, 1.32], [-0.96, 5.54, 1.28], [-2.3, 7.86, 1.27], [3.11, 3.18, 1.3], [1.75, 5.52, 1.27], [0.4, 7.86, 1.33], [5.8, 3.2, 1.31], [4.46, 5.52, 1.28], [3.08, 7.87, 1.31], [-6.36, 7.1, 3.43], [-0.96, 2.4, 3.44], [-2.32, 4.75, 3.41], [-3.66, 7.09, 3.42], [1.76, 2.4, 3.42], [0.4, 4.75, 3.42], [-0.96, 7.09, 3.42], [4.45, 2.41, 3.43], [3.1, 4.75, 3.44], [1.75, 7.08, 3.43], [7.16, 2.42, 3.44], [5.79, 4.75, 3.44], [4.46, 7.09, 3.42], [8.52, 3.18, 5.57], [-2.31, 3.19, 5.55], [-3.66, 5.53, 5.56], [1.76, 0.84, 5.57], [0.4, 3.19, 5.57], [-0.96, 5.53, 5.56], [-2.31, 7.87, 5.56], [3.11, 3.19, 5.57], [1.75, 5.52, 5.56], [0.39, 7.87, 5.56], [5.8, 3.19, 5.58], [4.45, 5.53, 5.57], [3.1, 7.87, 5.58], [0.41, 0.07, 7.71], [-0.96, 2.4, 7.69], [-2.31, 4.75, 7.69], [-3.66, 7.09, 7.7], [1.75, 2.4, 7.69], [0.38, 4.74, 7.68], [-0.96, 7.09, 7.69], [4.46, 2.4, 7.72], [3.11, 4.75, 7.72], [1.74, 7.1, 7.68], [7.15, 2.41, 7.69], [5.8, 4.74, 7.72], [4.46, 7.08, 7.7], [8.49, 3.2, 9.81], [-2.31, 3.18, 9.79], [-3.66, 5.54, 9.85], [1.79, 0.83, 9.86], [0.38, 3.17, 9.8], [-0.98, 5.54, 9.83], [-2.33, 7.84, 9.81], [3.11, 3.2, 9.85], [1.74, 5.54, 9.76], [0.37, 7.87, 9.82], [5.8, 3.19, 9.88], [4.45, 5.52, 9.88], [3.09, 7.85, 9.8], [-6.42, 7.05, 11.8], [-0.94, 2.41, 11.87], [-2.33, 4.65, 11.86], [-3.69, 7.02, 12.08], [1.69, 2.4, 11.84], [0.43, 4.71, 11.78], [-0.91, 7.08, 11.91], [4.46, 2.43, 11.91], [3.02, 4.73, 12.01], [1.67, 7.09, 11.82], [7.24, 2.41, 11.88], [5.73, 4.78, 12.09], [4.44, 7.17, 11.85], [-2.46, 8.2, 13.57], [1.57, 4.5, 13.57], [8.99, 2.15, 13.62], [-2.97, 3.69, 13.6], [0.44, 6.86, 13.6], [4.07, 3.66, 14.52], [-4.51, 5.78, 13.7], [-0.73, 2.38, 13.83], [1.07, 5.71, 14.57], [4.53, 2.08, 14.9], [-3.69, 4.72, 14.64], [-0.23, 1.07, 14.62], [6.08, 2.29, 15.22], [2.3, 6.36, 15.38], [1.32, 1.33, 15.09], [-2.55, 5.48, 15.5], [0.03, 5.1, 15.63], [3.68, 1.58, 16.15], [4.86, 6.22, 15.67], [8.48, 3.02, 16.0], [7.03, 2.56, 16.51], [3.46, 6.07, 16.45], [2.1, 1.37, 16.5], [-1.33, 5.05, 16.48], [0.26, 8.2, 17.3], [3.27, 4.6, 17.1], [-4.83, 7.02, 17.28], [-1.53, 3.57, 17.07], [-1.28, 6.09, 17.7], [1.63, 2.6, 17.44], [3.41, 7.1, 17.68], [6.49, 3.74, 17.48], [-0.68, 7.42, 18.36], [2.37, 3.83, 18.2], [-5.52, 6.09, 18.4], [-2.22, 2.64, 18.2], [4.85, 1.28, 18.88], [1.24, 4.78, 18.85], [2.64, 9.1, 19.07], [6.1, 5.81, 18.98], [0.29, 7.1, 19.61], [3.3, 3.31, 19.39], [-4.37, 5.8, 19.52], [-1.11, 2.12, 19.26], [1.15, 5.83, 20.08], [4.3, 2.24, 20.05], [-3.57, 4.55, 20.16], [-0.42, 0.92, 20.09], [5.53, 3.04, 20.71], [2.63, 6.22, 20.58], [0.97, 1.38, 20.74], [-2.11, 4.94, 20.76], [0.38, 5.28, 21.38], [3.54, 1.37, 21.17], [5.06, 6.3, 21.38], [8.05, 2.76, 21.26], [4.31, 3.93, 13.26]], "top_of_the_easiest_route_A": [[-5.98, 7.07, 24.67], [-0.62, 2.4, 24.72], [-1.95, 4.68, 24.68], [-3.4, 7.06, 24.59], [2.08, 2.41, 24.73], [0.69, 4.68, 24.7], [-0.6, 7.06, 24.65], [4.86, 2.37, 24.68], [3.46, 4.68, 24.66], [2.1, 7.04, 24.68], [7.45, 2.32, 24.74], [6.18, 4.69, 24.66], [4.69, 7.06, 24.67], [6.59, 3.06, 21.91], [3.56, 6.03, 21.89], [2.09, 1.33, 21.9], [-1.09, 5.08, 21.99], [6.25, 1.89, 23.03], [3.45, 4.64, 22.68], [-4.71, 7.05, 22.89], [-0.81, 3.86, 23.06], [-1.66, 6.23, 23.01], [1.81, 2.61, 22.83], [3.22, 7.2, 22.99], [6.55, 4.45, 22.73], [8.53, 3.19, 1.3], [-2.31, 3.19, 1.3], [-3.66, 5.55, 1.26], [1.77, 0.84, 1.29], [0.41, 3.19, 1.32], [-0.96, 5.55, 1.28], [-2.3, 7.87, 1.27], [3.12, 3.19, 1.3], [1.76, 5.53, 1.28], [0.41, 7.87, 1.32], [5.81, 3.21, 1.32], [4.47, 5.54, 1.27], [3.09, 7.88, 1.3], [-6.35, 7.12, 3.44], [-0.94, 2.43, 3.44], [-2.31, 4.77, 3.41], [-3.64, 7.11, 3.42], [1.77, 2.43, 3.43], [0.42, 4.78, 3.42], [-0.94, 7.12, 3.43], [4.46, 2.43, 3.42], [3.12, 4.78, 3.43], [1.76, 7.1, 3.43], [7.18, 2.44, 3.44], [5.81, 4.78, 3.43], [4.47, 7.11, 3.43], [8.54, 3.22, 5.56], [-2.29, 3.22, 5.56], [-3.64, 5.57, 5.57], [1.77, 0.88, 5.57], [0.42, 3.23, 5.57], [-0.93, 5.57, 5.56], [-2.28, 7.91, 5.55], [3.12, 3.23, 5.56], [1.77, 5.57, 5.6], [0.42, 7.9, 5.56], [5.83, 3.23, 5.58], [4.47, 5.57, 5.56], [3.13, 7.9, 5.58], [0.43, 0.11, 7.72], [-0.93, 2.46, 7.7], [-2.25, 4.78, 7.66], [-3.63, 7.18, 7.66], [1.77, 2.45, 7.7], [0.41, 4.8, 7.71], [-0.93, 7.15, 7.71], [4.49, 2.47, 7.69], [3.13, 4.81, 7.71], [1.78, 7.15, 7.72], [7.18, 2.46, 7.68], [5.83, 4.81, 7.7], [4.48, 7.13, 7.71], [8.53, 3.25, 9.82], [-2.29, 3.23, 9.83], [-3.57, 5.62, 9.72], [1.79, 0.89, 9.84], [0.41, 3.21, 9.83], [-0.95, 5.62, 9.86], [-2.26, 7.96, 9.83], [3.12, 3.26, 9.81], [1.77, 5.59, 9.83], [0.4, 7.94, 9.83], [5.84, 3.24, 9.82], [4.45, 5.58, 9.86], [3.16, 7.88, 9.86], [-6.41, 7.11, 11.86], [-0.94, 2.46, 11.89], [-2.32, 4.73, 11.88], [-3.53, 7.2, 11.94], [1.79, 2.44, 11.86], [0.39, 4.74, 11.81], [-0.96, 7.18, 12.15], [4.43, 2.57, 11.83], [2.96, 4.77, 11.94], [1.62, 7.13, 11.88], [7.22, 2.51, 11.89], [5.84, 4.83, 11.9], [4.01, 6.99, 12.6], [-2.32, 7.36, 13.73], [1.51, 4.54, 13.58], [8.72, 2.27, 13.55], [-3.35, 3.72, 13.57], [0.5, 6.93, 13.68], [3.53, 2.73, 13.65], [-5.12, 5.41, 14.37], [-0.98, 2.48, 13.87], [1.0, 5.69, 14.63], [4.27, 1.69, 14.66], [-3.94, 4.44, 14.92], [-0.52, 1.14, 14.63], [5.64, 2.41, 15.16], [2.23, 6.22, 15.51], [0.99, 1.34, 15.16], [-2.76, 5.2, 15.68], [-0.14, 5.07, 15.58], [3.43, 1.33, 15.99], [4.83, 5.69, 15.89], [8.1, 2.99, 15.91], [6.65, 2.52, 16.42], [3.36, 5.78, 16.58], [1.9, 1.16, 16.48], [-1.42, 4.87, 16.52], [-0.05, 8.07, 17.07], [3.01, 4.3, 17.08], [-5.07, 6.74, 17.14], [-1.53, 3.36, 17.08], [-1.36, 5.89, 17.77], [1.54, 2.25, 17.63], [3.38, 6.8, 17.82], [6.3, 3.61, 17.56], [-0.74, 7.28, 18.3], [2.24, 3.55, 18.29], [-5.58, 5.88, 18.4], [-2.28, 2.47, 18.21], [4.84, 1.12, 18.96], [1.16, 4.54, 18.98], [2.64, 8.92, 19.14], [6.13, 5.71, 19.03], [0.41, 7.01, 19.39], [3.3, 3.18, 19.42], [-4.33, 5.72, 19.43], [-1.14, 1.93, 19.22], [1.16, 5.75, 20.06], [4.33, 2.15, 20.08], [-3.55, 4.5, 20.15], [-0.41, 0.8, 20.1], [5.55, 2.99, 20.69], [2.64, 6.14, 20.56], [0.98, 1.33, 20.72], [-2.1, 4.91, 20.75], [0.37, 5.38, 21.41], [3.57, 1.33, 21.24], [5.06, 6.32, 21.38], [8.07, 2.72, 21.32], [11.86, 0.84, 11.45]]}, "notes_on_the_results": {"doubts": ["For C as an interstitial, at the interface: its lowest form also has O of the clean cell over 0.7 Å from any site, as when the guest pushes an atom aside or takes its place, or the other material flexes. The relaxed hops of its routes don't pass that form, so its barriers assume equilibrium between the forms, and leaving it may take more."]}, "run_times": ["search for forms and paths on the learned potential PET-MAD, 33 runs (96 to 160 atoms): 2 to 3,056 s each on 8 vCPUs (AMD EPYC, Intel Xeon).", "search for forms and paths on the learned potential PET-MAD, 3 runs (160 atoms): 68 to 10,328 s each on 16 vCPUs (AMD EPYC, AMD EPYC 9755, Intel Xeon).", "r²SCAN relaxations of forms, paths and saddles in the DFT code, 97 runs (159 to 160 atoms): 43 to 10,729 s each on 16 vCPUs (AMD EPYC, AMD EPYC 9755, Intel Xeon, Intel Xeon 6975P-C, Intel Xeon Platinum 8488C).", "r²SCAN single point, with a search for lower electronic states, in the DFT code, 17 runs (96 to 160 atoms): 36 to 75 s each on one H100.", "PBEsol stresses of the perfect crystal, for its lattice, in the DFT code (2 atoms): 13 s on 16 vCPUs (AMD EPYC).", "PBEsol single point, with a search for lower electronic states, in the DFT code, 3 runs (159 to 160 atoms): 25 to 29 s each on one H100.", "RPBE stresses of the perfect crystal, for its lattice, in the DFT code (2 atoms): 13 s on 16 vCPUs (AMD EPYC).", "RPBE single point, with a search for lower electronic states, in the DFT code, 3 runs (159 to 160 atoms): 34 to 41 s each on one H100.", "r²SCAN relaxations of forms, paths and saddles in the DFT code (160 atoms): 8,743 s on 32 vCPUs (AMD EPYC).", "r²SCAN relaxations of forms, paths and saddles in the DFT code, 27 runs (160 atoms): 13 to 147 s each on one H100.", "PBEsol single point, with a search for lower electronic states, in the DFT code (159 atoms): 32 s on one H200.", "RPBE single point, with a search for lower electronic states, in the DFT code (159 atoms): 28 s on one H200.", "r²SCAN relaxations of forms, paths and saddles in the DFT code, 3 runs (96 to 97 atoms): 386 to 652 s each on 8 vCPUs (AMD EPYC, Intel Xeon).", "PBEsol single point, with a search for lower electronic states, in the DFT code, 4 runs (96 to 97 atoms): 311 to 1,740 s each on 8 vCPUs (AMD EPYC, Intel Xeon).", "RPBE single point, with a search for lower electronic states, in the DFT code, 4 runs (96 to 97 atoms): 413 to 930 s each on 8 vCPUs (AMD EPYC, Intel Xeon).", "r²SCAN single point, with a search for lower electronic states, in the DFT code (96 atoms): 357 s on 16 vCPUs (AMD EPYC)."]}